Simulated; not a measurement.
{"series": "Adsorption of the compounds MMe3 on bare α-MoO₃(010)", "what_changes": "the central atom M", "about": "These values are gathered from the members' own records, and the series may have further members that aren't given here. A pair of members is compared in the methods that have both. The methods disagree on it if two put it in opposite orders, each by more than any stated margin, and it's otherwise too close to tell if one is within that margin. Signs are counted likewise. A percentage is null where the mean size is within the margin. Agreement between methods doesn't show that they're right.", "quantities": [{"quantity": "adsorption energy, in eV", "methods_and_checks": ["Plane-wave PAW DFT, with one adsorbate in a periodic slab's cell. A learned potential proposed the poses, r²SCAN+rVV10 relaxed the best, and the other functionals took its lowest structure, which they relaxed again on metals and left as it was elsewhere, so another form may be lower in them. Each value is for the lowest structure found in which the adsorbate stays whole, counted from the clean slab and the free adsorbate, and is negative for binding. A member that reacted in every start, or in effect in its lowest structure, is missing. Reactions weren't searched for and no barrier was calculated, so a member with no remark on a lower product may be only metastable too. Members can also differ in their cell, as each one's coverage shows, and unlike surfaces in their slab's thickness and in how fully they're ended."], "members": [{"member": "AlMe3", "note": "0.8 per nm²; Al bonded to the surface's O at 1.90 Å; counted from the monomer, though its vapour can be largely dimers; the search also met a lower product of a reaction, at -3.35 eV in r²SCAN+rVV10; that product may have a partly filled band, so its energy may depend more than usual on the coverage; its class is unchecked against measurements; its own record has a doubt", "r²SCAN+rVV10": -0.86, "rev-vdW-DF2": -0.79, "RPBE-D3": -0.71, "HSE06-D3": -0.68}, {"member": "GaMe3", "note": "0.8 per nm²; Ga bonded to the surface's O at 2.20 Å; the search also met a lower product of a reaction, at -2.10 eV in r²SCAN+rVV10; that product may have a partly filled band, so its energy may depend more than usual on the coverage; its class is unchecked against measurements; its own record has a doubt", "r²SCAN+rVV10": -0.56, "rev-vdW-DF2": -0.43, "RPBE-D3": -0.38, "HSE06-D3": -0.45}, {"member": "InMe3", "note": "0.8 per nm²; In bonded to the surface's O at 2.38 Å; the search also met a lower product of a reaction, at -1.93 eV in r²SCAN+rVV10; that product may have a partly filled band, so its energy may depend more than usual on the coverage; its class is unchecked against measurements; its own record has a doubt", "r²SCAN+rVV10": -0.64, "rev-vdW-DF2": -0.53, "RPBE-D3": -0.46, "HSE06-D3": -0.47}], "agreement": {"margin": 0.05, "all methods": {"on_each_member's_sign": {"agree": 3, "disagree": 0}, "on_each_pair's_order": {"agree": 2, "disagree": 0, "too_close_to_tell": 1}}, "rev-vdW-DF2 against r²SCAN+rVV10": {"on_each_member's_sign": {"agree": 3, "disagree": 0}, "on_each_pair's_order": {"agree": 3, "disagree": 0}, "mean_difference": 0.103, "mean_absolute_difference_as_percent_of_the_mean_size": 15.0, "mean_absolute_difference_in_changes_between_members_as_percent_of_their_mean_size": 20.0}, "RPBE-D3 against r²SCAN+rVV10": {"on_each_member's_sign": {"agree": 3, "disagree": 0}, "on_each_pair's_order": {"agree": 3, "disagree": 0}, "mean_difference": 0.17, "mean_absolute_difference_as_percent_of_the_mean_size": 24.8, "mean_absolute_difference_in_changes_between_members_as_percent_of_their_mean_size": 10.0}, "HSE06-D3 against r²SCAN+rVV10": {"on_each_member's_sign": {"agree": 3, "disagree": 0}, "on_each_pair's_order": {"agree": 2, "disagree": 0, "too_close_to_tell": 1}, "mean_difference": 0.153, "mean_absolute_difference_as_percent_of_the_mean_size": 22.3, "mean_absolute_difference_in_changes_between_members_as_percent_of_their_mean_size": 23.3}}}]}